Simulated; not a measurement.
{"formula": "Li7FeN4", "space_group": "P2_1/m", "property": "band gap", "method": {"name": "HSE06, without phonons or spin–orbit coupling", "program": "dft", "known_error": "In our tests HSE06 and r²SCAN disagreed on which magnets are half-metals, as on Co₂MnSi and Co₂FeSi, and we have no test of one spin's gap against measurement."}, "notes": ["HSE06 exaggerates a metal's splitting of the spins, and can make a half-metal of one that really has no such gap, or no moments.", "The calculation keeps the crystal's symmetry, so it could miss a gap that needs orbitals or charges to order, or atoms to pair.", "The remaining notes are on the crystal's structure and ground state.", "r²SCAN can give a metal moments that are too large, or that the real one lacks, and can choose the wrong order."], "caution": "The crystal's structure or ground state is in some doubt; see the notes after the results.", "structure": {"cell": {"a": 8.216, "b": 6.704, "c": 8.268, "beta": 109.34}, "sites": [["Li", "2e", 0.0011, 0.25, 0.2535], ["Li", "2e", 0.0418, 0.25, 0.7829], ["Li", "2e", 0.2954, 0.25, 0.0405], ["Li", "2e", 0.4981, 0.25, 0.7459], ["Li", "2e", 0.5333, 0.25, 0.3031], ["Li", "2e", 0.7873, 0.25, 0.5367], ["Li", "4f", 0.1194, 0.5137, 0.6251], ["Li", "4f", 0.1226, 0.0155, 0.1308], ["Li", "4f", 0.3803, 0.0041, 0.863], ["Li", "4f", 0.3815, 0.5088, 0.3713], ["Fe", "2e", 0.2494, 0.25, 0.4997], ["Fe", "2e", 0.7508, 0.25, 0.9991], ["N", "2e", 0.0292, 0.25, 0.5173], ["N", "2e", 0.2642, 0.25, 0.2758], ["N", "2e", 0.5355, 0.25, 0.0014], ["N", "2e", 0.7581, 0.25, 0.7872], ["N", "4f", 0.1472, 0.5258, 0.8963], ["N", "4f", 0.3536, 0.0153, 0.6026]], "relaxed_in": "r²SCAN", "starting_structure": "a guess, made by putting other elements into another crystal's structure, and relaxing or resizing it with learned potentials"}, "values": {"band_gap_eV": 0.0, "gap_of_one_spin_eV": 2.19}, "ground_state": {"method": "r²SCAN", "program": "dft", "energy_above_hull_meV_per_atom": 0, "band_gap_eV": 0.0, "magnetic_order": "ferromagnetic"}, "notes_on_the_results": {"notes": ["It is a half-metal in HSE06: the minority spin has a gap of 2.19 eV, with the Fermi level about 1.1 eV above the gap's lower edge.", "In r²SCAN it is a half-metal too.", "The remaining notes are on the crystal's structure and ground state.", "The crystal's relaxation began in space group P4_2/nmc with 24 atoms in the primitive cell, and didn't keep that symmetry.", "The ground state's Fermi level lies about 0.4 eV above a gap of about 0.3 eV, with 4 electrons between them for every 48 atoms.", "Without a U, r²SCAN may turn an insulating nitride with moments into a metal: in our tests HSE06 opened a gap of over 0.3 eV in 12 of 40 such metals."]}, "run_times": {"this_property": ["HSE06 single point with band energies, 2 runs (48 atoms, 36 k-points, bands at 15 k-points, spin-polarised): 1.9 to 3.0 min each on 32 vCPUs (Intel Xeon).", "PBEsol+U single point, 4 runs (48 atoms, 8 k-points, spin-polarised): 14 to 42 s each on 4 vCPUs, summing to 1.7 min.", "PBEsol+U search for the lowest filling of the orbitals (48 atoms, 8 k-points, spin-polarised, light settings): 12 min on 4 vCPUs (Intel Xeon).", "Together these used 3.5 vCPU-hours."]}}